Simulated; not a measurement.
{"formula": "FrF5", "space_group": "C2/c", "property": "effective masses", "method": {"name": "r²SCAN without spin–orbit coupling or phonons, as the bare bands' conductivity masses, averaged over each edge's carriers at 300 K", "program": "The DFT code and BoltzTraP2 26.3.1"}, "notes": ["A carrier's mass is the harmonic mean over directions.", "The distance to the next band is the least at one k-point, among the states within 0.1 eV of the edge.", "Spin–orbit coupling on its heavy atoms can change the masses markedly.", "Values are capped at 50 mₑ. A heavier mass is only rough, and the interpolation's noise can make it far too light.", "Coordinates of k are in the reciprocal axes of the conventional cell.", "The remaining notes are on the crystal's structure and ground state.", "Nearly all the compounds of Fr from which the hull is built are copies of like elements' compounds, so a missing competing phase is likelier than usual.", "The gap of a halide in r²SCAN is typically 25 to 35% too narrow, by our tests.", "With spin–orbit coupling a gap in r²SCAN is usually too narrow, so it needn't be nearer the real one than the gap without."], "caution": "Some of these results are doubtful; see the notes after them.", "structure": {"cell": {"a": 5.956, "b": 6.67, "c": 11.766, "beta": 108.76}, "sites": [["Fr", "4e", 0, 0.0617, 0.25], ["F", "4e", 0, 0.6097, 0.25], ["F", "8f", 0.1857, 0.2892, 0.9343], ["F", "8f", 0.2269, 0.3487, 0.4766]], "relaxed_in": "r²SCAN", "starting_structure": "a guess, made by putting other elements into another crystal's structure, with its cell estimated from like compounds, by learned potentials and a fit to DFT's volumes"}, "values": {"electron_mass_mₑ": 1.1, "electron_masses_by_direction_mₑ": {"at 11° from the normal to the ab plane": 0.4, "along b": 8.1, "at 11° from a": 37}, "electron_density_of_states_mass_mₑ": 4.7, "effective_density_of_conduction_states_at_300_K_per_cm3": 2.6e+20, "conduction_bottom_at": "Γ", "distance_to_the_next_conduction_band_eV": 0.47, "hole_mass_mₑ": 2.1, "hole_masses_by_direction_mₑ": {"along a": 0.74, "along b": 10, "normal to the ab plane": "over 50"}, "hole_density_of_states_mass_mₑ": 5.2, "effective_density_of_valence_states_at_300_K_per_cm3": 3e+20, "valence_top_at": "zone-boundary point k = (0, 1, 0)", "distance_to_the_next_valence_band_eV": 0.0}, "ground_state": {"method": "r²SCAN", "program": "dft", "energy_above_hull_meV_per_atom": 44, "magnetic_order": "none"}, "notes_on_the_results": {"notes": ["The conduction band comes within 0.02 eV of its bottom at the zone-boundary point k = (0, 1, 0) too.", "Holes, whose edge lies at the zone-boundary point k = (0, 1, 0): 0.74 mₑ along a, 10.3 along b and 54 normal to the ab plane, with a harmonic mean of 2.05. Their density-of-states mass, with all bands and valleys, is 5.21 mₑ. At the edge's own wavevector, the next band lies 0.02 eV lower. Among the states within 0.1 eV of the edge, that vertical distance falls to zero.", "HSE06 puts the valence top at Γ, so the holes' masses may differ from these.", "The gap of these bands, 1.28 eV, is well under HSE06's with spin–orbit coupling, 2.26, so their edges may be other states than the real ones, or have other shapes.", "The remaining notes are on the crystal's structure and ground state.", "Started from a learned potential's guess instead, DFT relaxes the crystal into another form, with space group I4/mmm and 18.11 Å³ per atom, which is 22 meV per atom lower, and which the energy above the hull doesn't count."], "on_the_method": {"known_error": "These bands' gap is far from HSE06's, which our tests don't cover, and a light band's mass can then be off by a factor of two or more."}}, "run_times": {"this_property": ["r²SCAN single point with band energies (12 atoms, 48 k-points, bands at 65 k-points): 35 s on 4 vCPUs (Intel Xeon).", "r²SCAN single point with band energies, 5 runs (12 atoms, 48 k-points): from 11 s (bands at 75 k-points) to 48 s (bands at 320 k-points) on 16 vCPUs, summing to 1.9 min.", "BoltzTraP2, band interpolation and Boltzmann transport (12 atoms, 7 bands, 660 irreducible k-points): 27 s on 4 vCPUs (AMD EPYC).", "Together these used 35 vCPU-minutes."]}}